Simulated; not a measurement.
{"property": "nucleation of a metal on a surface: a small cluster", "metal": "Ru", "atoms": 3, "substrate": "Si(111), with one H on each top Si atom", "series": ["Ru clusters on Si(111), with one H on each top Si atom, by the number of atoms", "Clusters of 3 atoms on Si(111), with one H on each top Si atom, by the metal", "Clusters of 3 Ru atoms, by the substrate"], "slab": "The slab was cut from the bulk crystal, with 3 bilayers and an H-capped back. The lowest bilayer and its H are held. Its cell has 72 atoms.", "method": "Plane-wave PAW DFT, with a dipole correction, a 2×2 k-mesh and 0.03 eV of Gaussian smearing, from which the energies are extrapolated to none. r²SCAN+rVV10 (cutoff 510 eV) chose the structures. PBEsol (510 eV) and rev-vdW-DF2 (510 eV) relaxed those again wherever they give a value, with no wider search. All are on r²SCAN+rVV10's lattice. In the DFT code each final energy had a search for lower electronic states with collinear spins, which doesn't try every magnetic order. There is no spin–orbit, zero-point or thermal term, and no vibrations were calculated. The free atom is in each method's lowest state, which needn't be the real atom's.", "search": "The learned potentials PET-MAD-S v1.6.0 and PET-OMat-S v1.0.0 (with D3) and a third one relaxed 594 random, grown and altered starts, some of them as deep as the lone adatom, and any that split or came within 4.3 Å of its periodic image was dropped. r²SCAN+rVV10 at 450 eV on a 1×1 k-mesh shifted off Γ began to relax 14 of their low structures, and went on with 5, of which 2 had the full settings. A potential also chose some of the relaxations' steps, but every structure here ends on DFT's own forces (at most 0.06 eV/Å, or 0.08 in the other relaxed methods). The lone adatom was relaxed from a structure that another search had found.", "definitions": "On the learned potentials most of this metal's clusters break bonds of this surface, so flat and heaped ones aren't compared. The energies are of the lowest structure that was met by relaxing clusters onto the surface, and include any reaction, so the binding against free atoms is only a lower bound. A positive binding is a gain.", "known_errors": "This method missed our own marks against measurements. In r²SCAN+rVV10, dimers' binding on metals had a median error of 47% (0.09 eV; always guessing the measured median gives 34%), too strong in 6 of 14, with the right sign in 10 of 11 changes over 0.1 eV. Lone atoms' binding, nearly all on metals, had a median error of 26% (0.53 eV; always guessing the measured median gives 15%), too strong in 21 of 26, with the right sign in 48 of 62 changes over 0.1 eV. Whether the flat cluster of six is the lower gave the observed wetting in 50 of 59 pairs, and wrongly said 'wets' in 9 and 'does not wet' in 0, while guessing that metals alone are wetted gets 50. No nitride, silica or passivated face was among these. A search of twice the effort from another seed, on 5 random pairs of this sort, ended over 0.1 eV lower for 3 of 10 structures and as much higher for 1 (by at most 0.6 eV, or 4% of that one's binding against free atoms).", "doubts": ["Some of these results are doubtful; see the notes after them."], "energies_eV": {"binding per atom, against lone adatoms": {"r²SCAN+rVV10": 0.62, "PBEsol": 0.68, "rev-vdW-DF2": 0.72}, "energy per atom over the bulk metal": {"r²SCAN+rVV10": 1.19, "PBEsol": 0.81, "rev-vdW-DF2": 1.3}, "binding per atom, against free atoms": {"r²SCAN+rVV10": 5.48, "PBEsol": 6.95, "rev-vdW-DF2": 5.86}}, "agreement_on_the_sign": {"binding per atom, against lone adatoms": "all 3 methods agree"}, "structures_in_r²SCAN+rVV10": {"surface_cell_ang": [[11.53, 0.0], [-5.77, 9.99]], "lowest": {"shape": "planar", "raised_atoms": 0, "distances_between_neighbours_ang": [2.84, 2.84], "each_atom's_nearest_in_the_slab_ang": ["Si 2.34, Si 2.43, Si 2.48, Si 2.48, Si 2.56, Si 2.59", "Si 2.32, Si 2.39, Si 2.46, Si 2.48, Si 2.52, Si 2.54", "Si 2.32, Si 2.39, Si 2.46, Si 2.48, Si 2.52, Si 2.54"], "heights_over_the_clean_slab's_highest_atom_but_H_ang": [-2.57, -1.17, -1.17], "largest_move_of_a_slab_atom_but_H_ang": 0.72, "atoms'_Hirshfeld_moments_muB": [0.3, 0.1, 0.1], "moment_of_the_cell_muB": 1.0, "work_function_eV": 4.16, "binding_within_the_cluster_lifted_off_and_frozen_eV": 3.45, "binding_of_that_frozen_cluster_to_the_slab_eV": 13.0, "distance_to_its_periodic_image_ang": 7.9, "atoms_from_its_middle_ang": ["Ru 0.00 1.12 -0.93", "Ru -1.81 -0.56 0.47", "Ru 1.81 -0.56 0.47"], "nearest_slab_atoms_ang": ["Si 0.00 -1.69 1.36", "Si 0.00 -1.21 -1.16", "Si -4.02 -1.37 0.91", "Si 4.02 -1.37 0.91", "Si 0.00 0.80 1.48", "Si -2.11 -2.57 1.86", "Si 2.11 -2.57 1.86", "Si -2.08 2.27 -1.64", "Si 2.08 2.27 -1.64", "Si -2.00 1.97 0.64", "Si 2.00 1.97 0.64", "Si 0.00 3.28 -2.30", "Si -1.96 0.04 -2.25", "Si 1.96 0.04 -2.25", "Si -3.87 0.83 1.63", "Si 3.87 0.83 1.63", "Si -3.84 -1.20 -1.44", "Si 3.84 -1.20 -1.44"]}}, "lone_adatom": {"binding_against_the_free_atom_eV": {"r²SCAN+rVV10": 4.87, "PBEsol": 6.28, "rev-vdW-DF2": 5.14}, "in_r²SCAN+rVV10": {"each_atom's_nearest_in_the_slab_ang": ["Si 2.42, Si 2.42, Si 2.42, Si 2.47, Si 2.71, Si 2.71"], "heights_over_the_clean_slab's_highest_atom_but_H_ang": [-2.35], "largest_move_of_a_slab_atom_but_H_ang": 0.11, "atoms'_Hirshfeld_moments_muB": [1.0], "moment_of_the_cell_muB": 2.0, "highest_filled_and_lowest_empty_level_on_the_mesh_from_the_vacuum_eV": [-4.61, -4.13]}}, "free_atom's_unpaired_electrons": {"r²SCAN+rVV10": 4.0, "PBEsol": 4.0, "rev-vdW-DF2": 4.0, "HSE06+D3(BJ)": 4.0}, "bulk_metal_cohesive_energy_eV": {"r²SCAN+rVV10": 6.67, "PBEsol": 7.77, "rev-vdW-DF2": 7.16}, "clean_slab_in_r²SCAN+rVV10": {"band_edges_from_the_vacuum_on_a_3x3_mesh_through_Gamma_eV": [-4.92, -3.63]}, "other_runs": "Those of the lone adatom, the clean slab and the other references are in this pair's record of two atoms, and each smaller cluster's in its own.", "notes_on_the_results": {"doubts": ["The lone adatom lies 2.4 Å below the slab's highest atom but H, and so in the surface or a hollow of it.", "An atom of the lowest cluster of 2 lies 2.5 Å below the slab's highest atom but H, and so in the surface or a hollow of it.", "An atom of the lowest cluster lies 2.6 Å below the slab's highest atom but H, and so in the surface or a hollow of it.", "The cluster that the energies use lies wholly beneath the slab's top layer, so they say nothing of how the metal binds to this surface or wets it.", "On the learned potentials, bonds of the slab parted under 100% of the clusters of four that were let down on it. Such structures are many, so a lower one may well have been missed, for the lone adatom too."]}, "run_times": ["relaxations with a learned potential, and not DFT, 2 runs (75 atoms): 4 to 17 s each on one shared H100.", "search for a cluster's structures on the learned potential PET-MAD-S v1.6.0 (75 atoms): 916 s on 8 vCPUs (AMD EPYC).", "search for a cluster's structures on the learned potential PET-OMat-S v1.0.0 (75 atoms): 798 s on 8 vCPUs (AMD EPYC).", "r²SCAN+rVV10 points of a first look at a cluster, in the DFT code, 4 runs (75 atoms): 98 to 169 s each on 8 vCPUs (AMD EPYC).", "r²SCAN+rVV10 points of a first look at a cluster (first steps chosen on PET-OMat-S v1.0.0, corrected to them), in the DFT code, 3 runs (75 atoms): 117 to 158 s each on 8 vCPUs (AMD EPYC).", "r²SCAN+rVV10 points of a first look at a cluster (first steps chosen on PET-MAD-S v1.6.0, corrected to them), in the DFT code (75 atoms): 154 s on 8 vCPUs (AMD EPYC).", "r²SCAN+rVV10 points that relax a cluster (first steps chosen on PET-MAD-S v1.6.0, corrected to them), in the DFT code (75 atoms): 53 s on 8 vCPUs (AMD EPYC).", "r²SCAN+rVV10 points that relax a cluster (first steps chosen on PET-OMat-S v1.0.0, corrected to them), in the DFT code (75 atoms): 59 s on 8 vCPUs (AMD EPYC).", "r²SCAN+rVV10 points that relax a cluster, with the search for lower states (first steps chosen on PET-MAD-S v1.6.0, corrected to them), in the DFT code (75 atoms): 191 s on 16 vCPUs (AMD EPYC).", "search for a cluster's structures at the lone adatom's depth, on the learned potential PET-MAD-S v1.6.0, 2 runs (75 atoms): 84 to 122 s each on 16 vCPUs (AMD EPYC).", "search for a cluster's structures at the lone adatom's depth, on the learned potential PET-OMat-S v1.0.0, 2 runs (75 atoms): 97 to 100 s each on 16 vCPUs (AMD EPYC).", "r²SCAN+rVV10 points of a first look at a cluster (first steps chosen on PET-MAD-S v1.6.0, corrected to them), in the DFT code, 2 runs (75 atoms): 22 to 37 s each on one H100.", "r²SCAN+rVV10 points of a first look at a cluster (first steps chosen on PET-OMat-S v1.0.0, corrected to them), in the DFT code, 3 runs (75 atoms): 21 to 37 s each on one H100.", "r²SCAN+rVV10 points that relax a cluster (first steps chosen on PET-OMat-S v1.0.0, corrected to them), in the DFT code, 2 runs (75 atoms): 15 to 22 s each on one H100.", "r²SCAN+rVV10 points that relax a cluster, with the search for lower states (first steps chosen on PET-OMat-S v1.0.0, corrected to them), in the DFT code (75 atoms): 66 s on one H100.", "PBEsol points that relax a cluster, with the search for lower states (first steps chosen on PET-OMat-S v1.0.0, corrected to them), in the DFT code (75 atoms): 29 s on one H100.", "rev-vdW-DF2 points that relax a cluster, with the search for lower states (first steps chosen on PET-OMat-S v1.0.0, corrected to them), in the DFT code (75 atoms): 29 s on one H100.", "r²SCAN+rVV10 single points of a cluster lifted off its slab, with the search for lower states, in the DFT code (3 atoms): 32 s on one H100."]}